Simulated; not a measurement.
{"material": "Fm-3m Al(100) on P6₃/m AcCl₃(10-11)", "family": "metals on semiconductors and insulators", "design": {"substrate": "AcCl3", "film": "Al", "fit": 1}, "method": "One abrupt interface between two stoichiometric slabs in vacuum, at 0 K, with the film strained to the substrate. Indices are on the axes of each space group's standard setting. Each crystal was relaxed beforehand in r²SCAN+rVV10 in VASP. The learned potential PET-MAD ranked its faces and endings, and with D3 chose the arrangement, and but for magnetic metals and some other magnets set the film's thinning and inner displacements and each slab's far face, which DFT holds as they are. r²SCAN+rVV10 in our DFT code (PAW, 480 eV, dipole correction) relaxed up to 6 Å on each side of the interface, and the same atoms of each slab alone, for up to three pairs of endings. The values are those of the pair with the highest work of separation less the cost of its two cuts, which is the potential's less what the bare slabs gain in DFT. Band edges are those of the unstrained bulk crystals in HSE06, plus any spin–orbit shift from r²SCAN in VASP, lined up by the atoms' potentials in each slab's middle, and followed to the interface along any field there.", "check_against_measurements": {"summary": "The barriers were compared with published measurements on 249 pairs, whatever face was measured and with a pair's two barriers related by its measured gap, and were 0.45 eV off for electrons and 0.53 for holes (root mean square), with the largest misses on wide gaps. Their differences between two substrates under one metal beat predicting none, though for electrons only narrowly without the gaps of over 5 eV, but those between two metals on one substrate didn't: they were 0.44 eV off against 0.38, though 70% of those measured at 0.2 eV or more had the right sign. The works were compared with those of 62 pairs, mostly from liquid drops on ceramics or glass and then raised by 28% (the median by which the solid metals' calculated surface energies exceed their liquids' measured surface tensions), and were 0.76 J/m² too high on average, most of all on nitrides, SiC and diamond, and their differences were worse than predicting none (1.04 against 0.54 J/m²). The dipole is unchecked. Where two metals' barriers were calculated to differ by 0.65 eV or more, the measured difference was typically a third of that, so a ranking of metals is the calculation's, and may not hold in real contacts. The 25 electron barriers that were calculated at 0.6 eV or less, with 1.5 eV or more for holes, were 0.5 eV too low on average. About a fifth of the library was added after this comparison: most of its magnets, ordered alloys and semimetals, every crystal of over 24 atoms, and those with Pr, Nd or a noble gas. Eleven electron barriers with those metals, seven of them Cr's, were then 0.77 eV off, or 0.43 without Cr on BN, which was 2.2 eV too low. Three more were stopped unfinished.", "properties": {"electron barrier": {"bar": "missed, with an error in a change of substrate of 0.63 eV, against a bar of 0.40 and 1.31 for predicting no change", "least_change_taken_as_resolved": "0.65 eV"}, "hole barrier": {"bar": "missed, with an error in a change of substrate of 0.80 eV, against a bar of 0.40 and 1.71 for predicting no change", "least_change_taken_as_resolved": "0.8 eV"}}, "failed": {"a barrier's change between two metals on one substrate": "an error of 0.44 eV, against a bar of 0.40 and 0.38 for predicting no change", "work of separation": "an error in a change of 1.04 J/m², against a bar of 0.45 and 0.54 for predicting no change"}}, "warnings": ["Nothing tests how far the two crystals would react in time, or whether this interface could be grown. Other faces, endings or oxygen contents can give very different values."], "caution": "Some of these results are doubtful; see the notes after them.", "substrate": {"formula": "AcCl3", "space_group": "P6_3/m", "lattice_lengths_A": [7.61, 7.61, 4.552], "face": "(10-11)", "cells_in_the_ending": 1, "outer_planes_before_relaxing": "Cl, Cl at 0.4 Å, AcCl at 1.3 Å, AcCl at 2.1 Å", "on_the_relaxed_bare_face": "each element's outermost atom lies at a depth of 0.0 Å for Cl and 1.4 Å for Ac", "hse06_gap_eV": 6.28, "r2scan_rvv10_gap_without_spin_orbit_coupling_eV": 5.55, "spin_orbit_coupling_included": true, "bare_ionisation_energy_eV": 8.63, "bare_electron_affinity_eV": 2.36}, "film": {"formula": "Al", "space_group": "Fm-3m", "lattice_lengths_A": [3.978, 3.978, 3.978], "face": "(100)", "cells_in_the_ending": 1, "outer_planes_before_relaxing": "Al, Al at 2.0 Å", "note": "The lattice lengths are the unstrained crystal's, and the bare levels the strained film's.", "bare_work_function_eV": 4.26}, "fit": "8 cells of Al(100) on 1 of AcCl₃(10-11), with [010] along [1-210], in 61.0 Å² and 88 atoms; the film is strained by +0.7% and −4.3% in the plane and +2.3% along its normal", "values": {"electron_barrier_eV": 2.0, "hole_barrier_eV": 4.27, "work_of_separation_J_per_m2": 0.19, "shortest_distance_across_A": 2.51, "interface_dipole_eV": -0.1}, "standard_errors": {}, "definitions": {"electron_barrier_eV": "The substrate's conduction edge less the Fermi level.", "hole_barrier_eV": "The Fermi level less the substrate's valence edge.", "work_of_separation_J_per_m2": "The energy to part the interface into two relaxed slabs, with the film still strained.", "shortest_distance_across_A": "The shortest distance between an atom of the substrate and one of the film.", "interface_dipole_eV": "How far joining raises the film's levels against the substrate's, from where a common vacuum level puts them."}, "search": ["the learned potential PET-MAD, with D3's dispersion, relaxed 32 placings, and has a work of separation of 0.36 J/m² for this one", "AcCl₃ ends, before relaxing and in one cell of its face, in Cl, Cl at 0.4 Å, AcCl at 1.3 Å, AcCl at 2.1 Å"], "other_endings": [], "bonding": "shortest distance across 2.51 Å (Al–Cl, the film's atom first); contacts within 1.17 times their covalent radii and 0.7 Å of both atoms' shortest: Al–Cl 3.3 per nm² at 2.51–2.58 Å, Al–Ac 3.3 per nm² at 3.62–3.87 Å", "structure": {"cell_A": [[7.61, 0.0, 0.0], [3.805, 8.01, 0.0], [0.0, 0.0, 44.8]], "symbols": "Cl Cl Cl Ac Ac Cl Cl Cl Cl Cl Cl Ac Ac Cl Cl Cl Cl Cl Cl Ac Ac Cl Cl Cl Cl Cl Cl Ac Ac Cl Cl Cl Cl Cl Cl Ac Ac Cl Cl Cl Al Al Al Al Al Al Al Al Al Al Al Al Al Al Al Al Al Al Al Al Al Al Al Al Al Al Al Al Al Al Al Al Al Al Al Al Al Al Al Al Al Al Al Al Al Al Al Al", "substrate_atoms": 40, "positions_from_the_learned_potential_A": [[9.67, 4.97, 7.2], [8.01, 1.39, 7.29], [6.59, 6.27, 8.0], [3.83, 6.75, 8.67], [7.66, 3.7, 9.13], [4.61, 3.83, 9.33], [6.33, 0.98, 10.15], [9.41, 5.63, 10.63], [1.98, 2.02, 10.77], [5.11, 6.65, 11.34], [6.85, 3.77, 12.07], [3.82, 3.99, 12.23], [7.61, 0.91, 12.86], [4.61, 1.2, 13.05], [10.21, 6.29, 13.81], [1.8, 2.91, 14.23], [5.81, 7.44, 14.6], [5.0, 4.06, 15.03], [6.8, 1.14, 15.78], [3.8, 1.43, 15.98], [3.8, 6.34, 16.6], [8.42, 6.62, 16.8], [2.61, 3.7, 17.55], [1.8, 0.32, 17.98], [5.81, 4.86, 18.35], [5.0, 1.47, 18.77], [10.61, 6.56, 19.53], [7.61, 6.85, 19.72], [3.78, 3.74, 20.33], [8.38, 4.01, 20.51], [2.49, 1.11, 21.21], [5.61, 5.71, 21.67], [5.68, 2.18, 22.01], [8.79, 6.86, 22.59], [2.95, 3.99, 23.27], [7.61, 4.16, 23.41], [3.55, 1.1, 24.03], [0.68, 1.4, 24.13], [6.17, 6.45, 24.78], [5.48, 3.09, 25.13], [4.34, 2.44, 37.6], [4.34, 0.44, 35.53], [4.34, 2.44, 33.49], [4.34, 0.44, 31.45], [4.34, 2.45, 29.38], [4.34, 0.42, 27.41], [6.24, 4.44, 37.6], [6.24, 2.44, 35.53], [6.24, 4.44, 33.49], [6.24, 2.45, 31.42], [6.26, 4.44, 29.36], [6.29, 2.43, 27.4], [8.15, 6.45, 37.6], [8.15, 4.44, 35.53], [8.14, 6.45, 33.49], [8.14, 4.45, 31.46], [8.13, 6.44, 29.37], [8.22, 4.43, 27.33], [6.24, 0.44, 37.6], [10.05, 6.45, 35.53], [6.24, 0.44, 33.49], [10.04, 6.45, 31.44], [6.24, 0.42, 29.43], [10.05, 6.48, 27.27], [8.15, 2.44, 37.6], [0.54, 0.44, 35.53], [8.14, 2.44, 33.49], [0.54, 0.44, 31.47], [8.17, 2.44, 29.42], [0.52, 0.45, 27.37], [2.44, 4.44, 37.6], [2.44, 2.44, 35.53], [2.44, 4.44, 33.49], [2.45, 2.44, 31.44], [2.41, 4.46, 29.44], [2.45, 2.41, 27.34], [4.34, 6.45, 37.6], [4.34, 4.44, 35.53], [4.34, 6.45, 33.49], [4.35, 4.45, 31.44], [4.34, 6.46, 29.41], [4.25, 4.49, 27.46], [2.44, 0.44, 37.6], [6.24, 6.45, 35.53], [2.44, 0.44, 33.49], [6.25, 6.44, 31.42], [2.44, 0.44, 29.41], [6.22, 6.42, 27.26]], "relaxed_positions_A": [[9.67, 4.97, 7.2], [8.01, 1.39, 7.29], [6.59, 6.27, 8.0], [3.83, 6.75, 8.67], [7.66, 3.7, 9.13], [4.61, 3.83, 9.33], [6.33, 0.98, 10.15], [9.41, 5.63, 10.63], [1.98, 2.02, 10.77], [5.11, 6.65, 11.34], [6.85, 3.77, 12.07], [3.82, 3.99, 12.23], [7.61, 0.91, 12.86], [4.61, 1.2, 13.05], [10.21, 6.29, 13.81], [1.8, 2.91, 14.23], [5.81, 7.44, 14.6], [5.0, 4.06, 15.03], [6.8, 1.14, 15.78], [3.8, 1.43, 15.98], [3.8, 6.34, 16.6], [8.42, 6.62, 16.8], [2.61, 3.7, 17.55], [1.8, 0.32, 17.98], [5.81, 4.86, 18.35], [5.0, 1.47, 18.77], [10.61, 6.56, 19.53], [7.61, 6.85, 19.72], [3.8, 3.74, 20.34], [8.41, 4.02, 20.51], [2.57, 1.1, 21.24], [5.61, 5.7, 21.68], [5.74, 2.22, 22.02], [8.8, 6.88, 22.58], [2.96, 3.97, 23.3], [7.61, 4.16, 23.39], [3.62, 1.09, 24.07], [0.77, 1.42, 24.16], [6.28, 6.43, 24.87], [5.57, 3.01, 25.18], [4.33, 2.46, 37.77], [4.33, 0.46, 35.7], [4.33, 2.47, 33.66], [4.33, 0.46, 31.59], [4.32, 2.48, 29.53], [4.32, 0.46, 27.56], [6.23, 4.47, 37.77], [6.23, 2.47, 35.7], [6.23, 4.47, 33.66], [6.23, 2.47, 31.57], [6.24, 4.47, 29.53], [6.25, 2.48, 27.54], [8.13, 6.47, 37.77], [8.13, 4.47, 35.7], [8.13, 6.47, 33.66], [8.12, 4.47, 31.61], [8.11, 6.47, 29.51], [8.19, 4.47, 27.52], [6.23, 0.46, 37.77], [10.04, 6.47, 35.7], [6.23, 0.46, 33.66], [10.03, 6.48, 31.59], [6.22, 0.45, 29.56], [10.03, 6.51, 27.47], [8.13, 2.46, 37.77], [0.52, 0.46, 35.7], [8.13, 2.47, 33.66], [0.52, 0.47, 31.6], [8.15, 2.46, 29.55], [0.51, 0.47, 27.54], [2.43, 4.47, 37.77], [2.43, 2.47, 35.7], [2.43, 4.47, 33.66], [2.43, 2.46, 31.59], [2.41, 4.48, 29.58], [2.43, 2.44, 27.49], [4.33, 6.47, 37.77], [4.33, 4.47, 35.7], [4.33, 6.47, 33.66], [4.34, 4.47, 31.6], [4.34, 6.48, 29.56], [4.25, 4.51, 27.62], [2.43, 0.46, 37.77], [6.23, 6.47, 35.7], [2.43, 0.46, 33.66], [6.23, 6.46, 31.58], [2.43, 0.46, 29.55], [6.21, 6.44, 27.45]], "largest_force_eV_per_A": 0.064}, "notes_on_the_results": {"known_limit": "Against measurements of liquid metals on crystals with a gap, this method's works of separation did worse than predicting no change. They are those of ideal, clean faces, and can be many times the measured ones, above all on diamond, SiC and nitrides. "}, "run_times": ["structure search with the learned potential PET-MAD and D3 (88 atoms): 121 s on 16 vCPUs (AMD EPYC).", "r²SCAN+rVV10 potentials and edges of a bulk crystal in our DFT code (8 atoms): 9 s on 16 vCPUs (Intel Xeon).", "HSE06 band edges of a bulk crystal in our DFT code (8 atoms): 82 s on 16 vCPUs (AMD EPYC).", "r²SCAN+rVV10 relaxation of a slab in our DFT code, 2 runs (40 to 88 atoms): 128 to 566 s each on 16 vCPUs (Intel Xeon).", "r²SCAN+rVV10 single point of a slab in our DFT code, 2 runs (40 to 88 atoms): 122 to 416 s each on 16 vCPUs (Intel Xeon).", "r²SCAN+rVV10 relaxation of a slab in our DFT code (48 atoms): 31 s on 16 vCPUs (Intel Xeon).", "r²SCAN+rVV10 single point of a slab in our DFT code (48 atoms): 37 s on 16 vCPUs (Intel Xeon)."]}